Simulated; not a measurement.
{"formula": "LaNi4Sn", "space_group": "Cmmm", "property": "Bader charges", "method": {"name": "r²SCAN, with Bader's analysis of the density", "program": "our DFT code", "known_error": "In our tests on over 100 crystals, our DFT code's and VASP's mean charges of an element differed by 0.01 e in the median, and by about 0.3 e at most, in perchlorates, where our DFT code's match a calculation with all the electrons."}, "notes": ["A Bader charge is not an oxidation state: in a salt it's usually smaller, and in an alloy it also counts how the atoms share the space.", "Our own script averages the atoms' charges, and gives any maximum of the density on a bond between two like atoms of a non-metal or metalloid to those atoms.", "Electrons between the atoms, as in an electride, count as an atom's unless the density has a maximum there.", "The values leave out spin–orbit coupling."], "structure": {"cell": {"a": 5.204, "b": 8.868, "c": 4.122}, "sites": [["La", "2a", 0, 0, 0], ["Ni", "4f", 0.25, 0.25, 0.5], ["Ni", "4i", 0, 0.3121, 0], ["Sn", "2c", 0.5, 0, 0.5]], "relaxed_in": "r²SCAN", "starting_structure": "a guess, made by putting other elements into another crystal's structure, and relaxing or resizing it with learned potentials"}, "values": {"mean_charges_e": {"La": 1.43, "Ni": -0.35, "Sn": -0.01}, "mean_basin_volumes_Å3": {"La": 20.2, "Ni": 13.8, "Sn": 19.6}}, "ground_state": {"method": "r²SCAN", "program": "our DFT code", "energy_above_hull_meV_per_atom": 31, "magnetic_order": "none"}, "run_times": {"this_property": ["Our DFT code, r²SCAN single point with Bader charges (6 atoms, 1,000 k-points): 39 s on 4 vCPUs (AMD EPYC)."]}}